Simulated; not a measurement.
{"formula": "SrIrB", "space_group": "Cmce", "property": "Bader charges", "method": {"name": "r²SCAN, with Bader's analysis of the density", "program": "our DFT code", "known_error": "In our tests on over 100 crystals, our DFT code's and VASP's mean charges of an element differed by 0.01 e in the median, and by about 0.3 e at most, in perchlorates, where our DFT code's match a calculation with all the electrons."}, "notes": ["A Bader charge is not an oxidation state: in a salt it's usually smaller, and in an alloy it also counts how the atoms share the space.", "Our own script averages the atoms' charges, and gives any maximum of the density on a bond between two like atoms of a non-metal or metalloid to those atoms.", "Electrons between the atoms, as in an electride, count as an atom's unless the density has a maximum there.", "The values leave out spin–orbit coupling."], "values": {"mean_charges_e": {"Sr": 1.4, "Ir": -1.29, "B": -0.11}, "mean_basin_volumes_Å3": {"Sr": 19.2, "Ir": 28.1, "B": 11.9}}, "structure": {"cell": {"a": 9.496, "b": 7.079, "c": 7.041}, "sites": [["Sr", "8d", 0.1886, 0, 0], ["Ir", "8f", 0, 0.1384, 0.3632], ["B", "8f", 0, 0.1547, 0.6575]], "relaxed_in": "r²SCAN", "starting_structure": "a guess, made by putting other elements into another crystal's structure, and relaxing or resizing it with learned potentials"}, "ground_state": {"method": "r²SCAN", "program": "our DFT code", "energy_above_hull_meV_per_atom": 14, "magnetic_order": "none"}, "run_times": {"this_property": ["Our DFT code, r²SCAN single point with Bader charges (12 atoms, 392 k-points): 21 s on 16 vCPUs (AMD EPYC)."]}}